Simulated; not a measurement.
{"series": "Pairs of a vacancy of O with a defect on a site of Si in zircon-type ZrSiO4, at the charge +1", "what_changes": "the partner", "about": "These values are gathered from the members' own records, and the series may have further members that aren't given here. A pair of members is compared in the methods that have both. The methods disagree on it if two put it in opposite orders, each by more than any stated margin, and it's otherwise too close to tell if one is within that margin. Signs are counted likewise. A percentage is null where the mean size is within the margin. Agreement between methods doesn't show that they're right.", "quantities": [{"quantity": "the relaxation volume with the Fermi level tied to the conduction band's edge, in Å³", "methods_and_checks": ["Plane-wave PAW DFT, from supercells' stresses, with each method on its own lattice. Against measurements, and as a share of their mean size, HSE06 missed the volumes of 12 dopants in Si, Ge, GaAs and diamond by 20% on average, the pressure shifts of 16 levels in Si, Ge, GaAs and InP by 19%, and the traceless dipoles of 6 defects in Si and diamond by 26%, with every clear sign right. Most of those levels' shifts are largely the band's own. No other host was checked, and so no oxide or nitride."], "members": [{"member": "Al on a site of Si", "HSE06": 7.8, "DD-r²SCAN": 7.6, "r²SCAN": 7.7}, {"member": "P on a site of Si", "HSE06": 0.6, "DD-r²SCAN": 0.4, "r²SCAN": 0.6}], "agreement": {"margin": 0.7, "all methods": {"on_each_member's_sign": {"agree": 1, "disagree": 0, "too_close_to_tell": 1}, "on_each_pair's_order": {"agree": 1, "disagree": 0}}, "DD-r²SCAN against HSE06": {"on_each_member's_sign": {"agree": 1, "disagree": 0, "too_close_to_tell": 1}, "on_each_pair's_order": {"agree": 1, "disagree": 0}, "mean_difference": -0.2, "mean_absolute_difference_as_percent_of_the_mean_size": 4.8, "mean_absolute_difference_in_changes_between_members_as_percent_of_their_mean_size": 0.0}, "r²SCAN against HSE06": {"on_each_member's_sign": {"agree": 1, "disagree": 0, "too_close_to_tell": 1}, "on_each_pair's_order": {"agree": 1, "disagree": 0}, "mean_difference": -0.05, "mean_absolute_difference_as_percent_of_the_mean_size": 1.2, "mean_absolute_difference_in_changes_between_members_as_percent_of_their_mean_size": 1.4}}}]}